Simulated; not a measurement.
{"material": "amorphous Si₅₈Al₄₂ oxide", "family": "silicate, aluminate and oxynitride glasses", "design": {"Al": 42, "Mg": 0, "Sr": 0, "La": 0, "Y": 0, "Sc": 0, "Ta": 0, "Ti": 0, "nitrogen": 0}, "nominal_atomic_percent": {"Si": 20.79, "Al": 15.05, "O": 64.16}, "method": "One small cell of this glass, which a learned potential quenched from the melt. r²SCAN in the DFT code relaxed the atoms without spin, in a cell whose volume the potential had set, and HSE06 was run on the result. A gap lies between a cell's highest filled and lowest empty levels at Γ, so tail and defect states count. The formation energy is from the elements' crystals and O₂ and N₂ molecules, with no correction. The quench is many orders of magnitude faster than any real melt's, and the glass has no hydrogen or pores, so a deposited film may be denser or lighter. This composition may crystallise or unmix when it is really melted.", "check_against_measurements": "None of these values has been checked against measurements.", "atoms_in_the_cell": {"Al": 12, "O": 50, "Si": 16}, "shows_crystalline_order": false, "formation_energy_ev_per_atom": -2.975, "r2scan_gap_ev": 4.961, "hse06_gap_ev": 6.07, "relaxation": {"converged": true, "steps": 6, "energy_change_ev": -0.08, "largest_force_left_ev_per_angstrom": 0.016}, "structure_from_the_learned_potential": {"cubic_cell_side_angstrom": 10.273, "positions_angstrom": {"Al": [[9.418, 1.341, 4.721], [9.471, 1.869, 7.723], [3.589, 9.224, 4.555], [7.26, 4.241, 7.346], [5.409, 3.764, 0.315], [6.684, 5.464, 2.658], [0.626, 8.862, 3.861], [3.037, 6.378, 9.899], [2.422, 7.709, 2.051], [0.242, 6.418, 10.054], [5.589, 9.329, 6.179], [1.603, 0.298, 6.349]], "O": [[9.47, 8.377, 4.651], [8.698, 2.768, 0.153], [2.409, 1.4, 2.18], [0.023, 1.133, 6.315], [2.938, 5.211, 4.699], [2.155, 3.023, 0.031], [4.738, 0.245, 4.979], [1.45, 5.325, 9.197], [5.608, 9.375, 1.087], [5.153, 4.876, 3.202], [1.632, 6.884, 0.734], [3.984, 8.459, 3.036], [9.266, 0.476, 9.001], [9.284, 2.973, 4.316], [4.018, 8.376, 6.104], [0.102, 0.502, 3.471], [1.576, 7.233, 3.617], [8.331, 4.631, 6.099], [1.791, 6.953, 6.217], [6.875, 4.468, 1.048], [8.096, 0.305, 5.109], [1.895, 9.295, 7.477], [5.591, 4.883, 7.191], [8.842, 8.955, 7.133], [5.474, 3.05, 8.925], [6.326, 7.116, 2.247], [3.934, 7.287, 0.983], [5.32, 2.215, 6.706], [2.745, 3.996, 2.469], [1.398, 9.206, 2.167], [0.261, 1.021, 0.865], [7.806, 4.756, 8.899], [8.12, 5.197, 3.528], [9.901, 7.903, 9.336], [0.24, 5.261, 4.789], [3.023, 3.789, 7.886], [6.321, 1.023, 9.608], [2.829, 1.476, 6.294], [9.397, 5.371, 0.584], [6.836, 8.366, 5.522], [0.419, 2.958, 8.32], [7.478, 8.875, 9.495], [3.304, 7.246, 8.43], [4.517, 2.63, 1.207], [1.921, 9.635, 4.821], [4.356, 5.047, 9.728], [6.034, 0.021, 7.486], [7.998, 0.34, 1.088], [7.692, 2.337, 7.632], [4.129, 2.81, 4.429]], "Si": [[1.594, 6.097, 4.85], [3.795, 4.235, 3.723], [5.114, 8.041, 1.843], [4.239, 1.742, 5.614], [4.541, 4.258, 8.209], [6.186, 1.564, 8.014], [2.712, 7.95, 7.139], [8.308, 9.028, 5.568], [2.939, 2.756, 1.43], [9.029, 4.532, 4.663], [1.066, 0.542, 2.148], [1.7, 3.727, 8.892], [8.908, 8.985, 8.723], [9.071, 1.218, 0.276], [8.276, 4.366, 0.087], [6.764, 10.004, 0.167]]}}, "structure_relaxed_by_dft": {"cubic_cell_side_angstrom": 10.273, "positions_angstrom": {"Al": [[9.413, 1.356, 4.718], [9.467, 1.848, 7.73], [3.614, 9.243, 4.553], [7.241, 4.253, 7.317], [5.393, 3.735, 0.315], [6.675, 5.464, 2.649], [0.636, 8.864, 3.882], [3.04, 6.367, 9.896], [2.422, 7.718, 2.044], [0.234, 6.412, 10.055], [5.594, 9.331, 6.231], [1.62, 0.306, 6.361]], "O": [[9.479, 8.384, 4.679], [8.693, 2.768, 0.163], [2.406, 1.383, 2.174], [0.035, 1.135, 6.316], [2.948, 5.223, 4.672], [2.15, 3.021, 0.023], [4.776, 0.246, 4.994], [1.439, 5.322, 9.188], [5.605, 9.385, 1.063], [5.125, 4.865, 3.141], [1.636, 6.863, 0.738], [3.987, 8.483, 3.018], [9.268, 0.475, 9.023], [9.305, 2.986, 4.292], [4.016, 8.388, 6.11], [0.105, 0.489, 3.484], [1.592, 7.244, 3.618], [8.321, 4.642, 6.079], [1.79, 6.944, 6.214], [6.862, 4.457, 1.035], [8.093, 0.323, 5.108], [1.879, 9.284, 7.476], [5.561, 4.888, 7.193], [8.833, 8.995, 7.141], [5.43, 3.013, 8.92], [6.336, 7.129, 2.232], [3.93, 7.29, 0.985], [5.384, 2.242, 6.673], [2.72, 3.968, 2.464], [1.376, 9.204, 2.164], [0.254, 1.053, 0.887], [7.783, 4.737, 8.883], [8.121, 5.211, 3.505], [9.911, 7.9, 9.327], [0.239, 5.274, 4.768], [3.002, 3.795, 7.871], [6.447, 1.068, 9.644], [2.881, 1.45, 6.332], [9.38, 5.368, 0.574], [6.841, 8.376, 5.551], [0.406, 2.956, 8.315], [7.488, 8.866, 9.508], [3.296, 7.245, 8.429], [4.506, 2.602, 1.21], [1.946, 9.65, 4.822], [4.335, 5.01, 9.728], [5.951, 0.03, 7.559], [8.036, 0.291, 1.124], [7.705, 2.333, 7.624], [4.114, 2.817, 4.436]], "Si": [[1.598, 6.096, 4.844], [3.78, 4.224, 3.701], [5.121, 8.042, 1.828], [4.273, 1.746, 5.623], [4.522, 4.24, 8.201], [6.194, 1.578, 8.039], [2.704, 7.944, 7.133], [8.306, 9.055, 5.567], [2.929, 2.74, 1.419], [9.033, 4.542, 4.644], [1.051, 0.54, 2.159], [1.688, 3.728, 8.889], [8.91, 8.982, 8.725], [9.062, 1.217, 0.292], [8.259, 4.363, 0.071], [6.801, 10.001, 0.18]]}}, "run_times": ["a learned potential's quench at 7 K/ps in LAMMPS, 4 melts to a run, 4 runs (399 atoms): 2,667 to 3,971 s each on 4 vCPUs (AMD EPYC).", "a learned potential's quench of 6 small cells in LAMMPS (81 atoms): 175 s on 4 vCPUs (AMD EPYC).", "r²SCAN relaxation, 6 runs (78 to 81 atoms): 19 to 34 s each on 16 vCPUs (AMD EPYC, Intel Xeon).", "r²SCAN single point, 6 runs (78 to 81 atoms): 5 to 8 s each on 16 vCPUs (AMD EPYC, Intel Xeon).", "HSE06 single point, 6 runs (78 to 81 atoms): 11 to 25 s each on 16 vCPUs (AMD EPYC, Intel Xeon)."]}